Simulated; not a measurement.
{"material": "Pm-3m Ti₃AlN(111) on C2/c CaGa₄O₇(110)", "family": "metals on semiconductors and insulators", "design": {"substrate": "CaGa4O7", "film": "Ti3AlN", "fit": 1}, "method": "One abrupt interface between two stoichiometric slabs in vacuum, at 0 K, with the film strained to the substrate. Indices are on the axes of each space group's standard setting. Each crystal was relaxed beforehand in r²SCAN+rVV10 in VASP. The learned potential PET-MAD ranked its faces and endings, and with D3 chose the arrangement, and but for magnetic metals and some other magnets set the film's thinning and inner displacements and each slab's far face, which DFT holds as they are. r²SCAN+rVV10 in our DFT code (PAW, 480 eV, dipole correction) relaxed up to 6 Å on each side of the interface, and the same atoms of each slab alone, for up to three pairs of endings. The values are those of the pair with the highest work of separation less the cost of its two cuts, which is the potential's less what the bare slabs gain in DFT. Band edges are those of the unstrained bulk crystals in HSE06, plus any spin–orbit shift from r²SCAN in VASP, lined up by the atoms' potentials in each slab's middle, and followed to the interface along any field there.", "check_against_measurements": {"summary": "The barriers were compared with published measurements on 249 pairs, whatever face was measured and with a pair's two barriers related by its measured gap, and were 0.45 eV off for electrons and 0.53 for holes (root mean square), with the largest misses on wide gaps. Their differences between two substrates under one metal beat predicting none, though for electrons only narrowly without the gaps of over 5 eV, but those between two metals on one substrate didn't: they were 0.44 eV off against 0.38, though 70% of those measured at 0.2 eV or more had the right sign. The works were compared with those of 62 pairs, mostly from liquid drops on ceramics or glass and then raised by 28% (the median by which the solid metals' calculated surface energies exceed their liquids' measured surface tensions), and were 0.76 J/m² too high on average, most of all on nitrides, SiC and diamond, and their differences were worse than predicting none (1.04 against 0.54 J/m²). The dipole is unchecked. Where two metals' barriers were calculated to differ by 0.65 eV or more, the measured difference was typically a third of that, so a ranking of metals is the calculation's, and may not hold in real contacts. The 25 electron barriers that were calculated at 0.6 eV or less, with 1.5 eV or more for holes, were 0.5 eV too low on average. About a fifth of the library was added after this comparison: most of its magnets, ordered alloys and semimetals, every crystal of over 24 atoms, and those with Pr, Nd or a noble gas. Eleven electron barriers with those metals, seven of them Cr's, were then 0.77 eV off, or 0.43 without Cr on BN, which was 2.2 eV too low. Three more were stopped unfinished.", "properties": {"electron barrier": {"bar": "missed, with an error in a change of substrate of 0.63 eV, against a bar of 0.40 and 1.31 for predicting no change", "least_change_taken_as_resolved": "0.65 eV"}, "hole barrier": {"bar": "missed, with an error in a change of substrate of 0.80 eV, against a bar of 0.40 and 1.71 for predicting no change", "least_change_taken_as_resolved": "0.8 eV"}}, "failed": {"a barrier's change between two metals on one substrate": "an error of 0.44 eV, against a bar of 0.40 and 0.38 for predicting no change", "work of separation": "an error in a change of 1.04 J/m², against a bar of 0.45 and 0.54 for predicting no change"}}, "known_limit": "Against measurements of liquid metals on crystals with a gap, this method's works of separation did worse than predicting no change. They are those of ideal, clean faces, and can be many times the measured ones, above all on diamond, SiC and nitrides.", "warnings": ["Nothing tests how far the two crystals would react in time, or whether this interface could be grown. Other faces, endings or oxygen contents can give very different values."], "caution": "Some of these results are doubtful; see the notes after them.", "substrate": {"formula": "CaGa4O7", "space_group": "C2/c", "lattice_lengths_A": [13.099, 9.117, 5.619], "face": "(110)", "cells_in_the_ending": 1, "outer_planes_before_relaxing": "GaO, O at 0.7 Å, CaO at 1.1 Å, GaO at 1.5 Å", "on_the_relaxed_bare_face": "each element's outermost atom lies at a depth of 0.0 Å for O, 0.6 Å for Ga and 1.1 Å for Ca", "hse06_gap_eV": 4.48, "r2scan_rvv10_gap_without_spin_orbit_coupling_eV": 3.27, "spin_orbit_coupling_included": true, "bare_ionisation_energy_eV": 7.76, "bare_electron_affinity_eV": 3.28}, "film": {"formula": "Ti3AlN", "space_group": "Pm-3m", "lattice_lengths_A": [4.11, 4.11, 4.11], "face": "(111)", "cells_in_the_ending": 1, "outer_planes_before_relaxing": "Ti₃Al, N at 1.2 Å, Ti₃Al at 2.4 Å", "on_the_relaxed_bare_face": "each element's outermost atom lies at a depth of 0.0 Å for Al, 0.1 Å for Ti and 1.3 Å for N", "note": "The lattice lengths are the unstrained crystal's, and the bare levels the strained film's.", "bare_work_function_eV": 4.58}, "fit": "3 cells of Ti₃AlN(111) on 2 of CaGa₄O₇(110), with [10-1] along [001], in 87.7 Å² and 219 atoms; the film is strained by +3.8% and −3.8% in the plane and +0.3% along its normal", "values": {"electron_barrier_eV": 0.32, "hole_barrier_eV": 4.16, "work_of_separation_J_per_m2": 3.05, "shortest_distance_across_A": 1.91, "interface_dipole_eV": 0.98}, "standard_errors": {"electron_barrier_eV": 0.2, "hole_barrier_eV": 0.2, "interface_dipole_eV": 0.2}, "definitions": {"electron_barrier_eV": "The substrate's conduction edge less the Fermi level.", "hole_barrier_eV": "The Fermi level less the substrate's valence edge.", "work_of_separation_J_per_m2": "The energy to part the interface into two relaxed slabs, with the film still strained.", "shortest_distance_across_A": "The shortest distance between an atom of the substrate and one of the film.", "interface_dipole_eV": "How far joining raises the film's levels against the substrate's, from where a common vacuum level puts them.", "standard_errors": "Rough allowances for tied endings, a field in a slab, charge in r²SCAN's bands or a semimetal's gap on the k-mesh. They aren't statistical, and leave out the method's own error."}, "search": ["the learned potential PET-MAD, with D3's dispersion, relaxed 32 placings of 2 pairs of endings, and has a work of separation of 3.01 J/m² for this one", "CaGa₄O₇ ends, before relaxing and in one cell of its face, in GaO, O at 0.7 Å, CaO at 1.1 Å, GaO at 1.5 Å", "Ti₃AlN ends, before relaxing and in one cell of its face, in Ti₃Al, N at 1.2 Å, Ti₃Al at 2.4 Å"], "other_endings": ["in the same DFT with Ti₃AlN ending in N, Ti₃Al at 1.2 Å, N at 2.4 Å, which ranks 1.01 J/m² behind: electron barrier 0.47 eV, hole barrier 4.02 eV, dipole +1.24 eV and work of separation 2.03 J/m², with a bare work function of 4.99 eV for Ti₃AlN and N–Ga nearest across (its joined cell's furthest atom, of O, moved 0.84 Å; less sure, for charge in r²SCAN's own bands)"], "bonding": "shortest distance across 1.91 Å (Ti–O, the film's atom first); contacts within 1.17 times their covalent radii and 0.7 Å of both atoms' shortest: Ti–O 11.4 per nm² at 1.91–2.34 Å, Al–Ga 2.3 per nm² at 2.48–2.77 Å, Ti–Ga 4.6 per nm² at 2.55–2.70 Å", "structure": {"cell_A": [[5.619, 0.0, 0.0], [2.254, 15.601, 0.0], [0.0, 0.0, 48.0]], "symbols": "O Ga O O Ca O Ga Ga O O Ga O O Ga O O Ga Ga O Ca O O Ga O O Ga O O Ca O Ga Ga O O Ga O O Ga O O Ga Ga O Ca O O Ga O O Ga O O Ca O Ga Ga O O Ga O O Ga O O Ga Ga O Ca O O Ga O O Ga O O Ca O Ga Ga O O Ga O O Ga O O Ga Ga O Ca O O Ga O O Ga O O Ca O Ga Ga O O Ga O O Ga O O Ga Ga O Ca O O Ga O O Ga O O Ca O Ga Ga O O Ga O O Ga O O Ga Ga O Ca O O Ga O N Ti Ti Ti Al N Ti Ti Ti Al N Ti Ti Ti Al N Ti Ti Ti Al N Ti Ti Ti Al N Ti Ti Ti Al N Ti Ti Ti Al N Ti Ti Ti Al N Ti Ti Ti Al N Ti Ti Ti Al N Ti Ti Ti Al N Ti Ti Ti Al N Ti Ti Ti Al N Ti Ti Ti Al N Ti Ti Ti Al", "substrate_atoms": 144, "positions_from_the_learned_potential_A": [[3.26, 6.1, 7.34], [4.77, 5.44, 7.95], [2.58, 1.96, 8.03], [6.01, 6.65, 8.28], [0.82, 0.83, 8.45], [4.86, 3.87, 8.81], [2.11, 6.28, 8.77], [3.13, 3.06, 9.26], [3.02, 7.57, 9.69], [2.03, 4.6, 9.64], [6.06, 3.84, 10.28], [0.77, 2.06, 10.45], [3.6, 2.49, 10.97], [4.11, 0.73, 11.1], [6.4, 7.77, 11.65], [5.43, 4.8, 11.67], [1.3, 1.36, 12.05], [6.28, 6.13, 12.56], [5.26, 0.64, 12.57], [3.66, 3.85, 12.86], [2.39, 5.76, 13.05], [1.89, 2.44, 13.37], [3.47, 7.05, 13.83], [5.2, 6.46, 14.02], [4.93, 3.42, 14.74], [1.03, 2.84, 14.93], [2.62, 7.45, 15.39], [2.12, 4.12, 15.71], [6.47, 6.04, 15.9], [0.93, 1.45, 16.18], [3.84, 3.76, 16.2], [4.89, 0.71, 16.72], [4.7, 5.11, 17.07], [3.73, 2.12, 17.12], [2.08, 1.38, 17.65], [6.47, 7.41, 17.8], [5.34, 0.01, 18.35], [4.11, 6.03, 18.51], [2.46, 5.29, 19.03], [1.49, 2.31, 19.08], [1.3, 6.7, 19.44], [2.35, 3.66, 19.96], [5.26, 5.97, 19.97], [5.34, 1.38, 20.26], [4.07, 3.29, 20.45], [1.89, 7.77, 20.77], [5.16, 4.58, 21.23], [1.26, 3.99, 21.42], [0.99, 0.95, 22.13], [2.72, 0.37, 22.33], [4.3, 4.97, 22.79], [3.8, 1.65, 23.11], [2.53, 3.57, 23.3], [6.57, 6.77, 23.63], [5.53, 1.31, 23.57], [4.92, 6.04, 24.08], [0.77, 2.7, 24.37], [3.77, 7.43, 24.52], [2.12, 6.81, 25.08], [2.3, 4.96, 25.4], [5.08, 5.25, 25.8], [6.1, 3.67, 25.85], [4.45, 2.86, 26.5], [1.49, 7.72, 26.49], [3.31, 4.29, 26.83], [4.1, 1.22, 27.22], [1.74, 3.17, 27.15], [5.15, 7.02, 27.3], [0.12, 0.62, 27.75], [3.69, 5.0, 28.55], [1.27, 2.03, 28.49], [3.58, 1.59, 29.02], [7.2, 13.9, 7.34], [3.08, 13.24, 7.95], [6.52, 9.76, 8.03], [4.33, 14.45, 8.28], [4.76, 8.63, 8.45], [3.18, 11.67, 8.81], [6.05, 14.08, 8.77], [7.07, 10.86, 9.26], [6.96, 15.37, 9.69], [5.97, 12.4, 9.64], [4.37, 11.64, 10.28], [4.7, 9.86, 10.45], [1.92, 10.29, 10.97], [2.43, 8.53, 11.1], [4.72, 15.57, 11.65], [3.74, 12.6, 11.67], [5.24, 9.16, 12.05], [4.6, 13.93, 12.56], [3.58, 8.44, 12.57], [1.98, 11.65, 12.86], [6.33, 13.56, 13.05], [5.83, 10.24, 13.37], [7.41, 14.85, 13.83], [3.52, 14.27, 14.02], [3.24, 11.22, 14.74], [4.97, 10.64, 14.93], [6.55, 15.25, 15.39], [6.05, 11.92, 15.71], [4.79, 13.84, 15.9], [4.86, 9.25, 16.18], [2.16, 11.56, 16.2], [3.21, 8.51, 16.72], [3.02, 12.91, 17.07], [2.05, 9.92, 17.12], [6.02, 9.18, 17.65], [4.79, 15.21, 17.8], [3.66, 7.81, 18.35], [2.42, 13.83, 18.51], [6.39, 13.09, 19.03], [5.43, 10.11, 19.08], [5.23, 14.5, 19.44], [6.28, 11.46, 19.96], [3.58, 13.77, 19.97], [3.66, 9.18, 20.26], [2.39, 11.09, 20.45], [5.83, 15.57, 20.77], [3.47, 12.38, 21.23], [5.2, 11.79, 21.42], [4.93, 8.75, 22.13], [6.65, 8.17, 22.33], [2.62, 12.78, 22.79], [2.12, 9.45, 23.11], [6.47, 11.37, 23.3], [4.83, 14.61, 23.6], [3.85, 9.1, 23.58], [3.18, 13.85, 24.1], [4.67, 10.46, 24.46], [7.68, 15.31, 24.55], [6.01, 14.6, 25.03], [6.51, 12.88, 25.3], [3.63, 13.08, 25.69], [3.96, 11.26, 25.91], [2.26, 10.67, 26.42], [5.33, 15.55, 26.46], [6.85, 12.11, 26.93], [2.22, 9.1, 27.57], [5.14, 11.49, 27.36], [3.67, 14.36, 27.48], [4.06, 8.92, 27.13], [2.08, 12.69, 28.57], [5.07, 9.86, 28.39], [6.44, 6.68, 29.17], [0.78, 3.45, 40.66], [2.21, 4.41, 39.84], [3.52, 7.01, 39.72], [5.01, 4.41, 39.78], [6.32, 6.96, 39.68], [3.54, 5.22, 38.56], [4.91, 6.06, 37.33], [3.6, 3.46, 37.37], [2.1, 6.06, 37.34], [0.79, 3.47, 37.33], [6.29, 6.93, 36.16], [1.97, 7.82, 34.88], [6.32, 5.18, 34.99], [4.78, 7.71, 35.02], [3.51, 5.18, 34.98], [0.79, 3.44, 33.81], [2.12, 4.32, 32.58], [3.53, 6.87, 32.49], [4.91, 4.26, 32.68], [6.32, 6.82, 32.61], [3.56, 5.09, 31.38], [5.12, 5.73, 30.25], [3.78, 3.33, 30.21], [2.4, 5.83, 29.9], [0.8, 3.35, 30.51], [3.4, 8.65, 40.66], [4.83, 9.61, 39.84], [6.15, 12.21, 39.72], [2.02, 9.61, 39.78], [3.32, 12.16, 39.68], [6.17, 10.42, 38.56], [1.92, 11.26, 37.33], [6.22, 8.66, 37.37], [4.73, 11.26, 37.34], [3.42, 8.67, 37.33], [3.29, 12.13, 36.16], [4.78, 12.9, 35.04], [3.41, 10.36, 34.96], [1.96, 13.03, 34.88], [6.22, 10.37, 34.99], [3.47, 8.6, 33.75], [5.06, 9.33, 32.7], [6.19, 12.05, 32.57], [2.26, 9.53, 32.44], [3.32, 12.05, 32.69], [6.33, 10.27, 31.37], [1.86, 11.16, 29.92], [6.43, 8.49, 30.2], [4.6, 11.05, 30.64], [3.59, 8.48, 30.26], [6.03, 13.85, 40.66], [7.46, 14.81, 39.84], [0.9, 1.81, 39.72], [4.64, 14.82, 39.78], [3.69, 1.76, 39.68], [0.92, 0.02, 38.56], [2.29, 0.86, 37.33], [3.23, 13.86, 37.37], [5.1, 0.86, 37.34], [6.04, 13.87, 37.33], [3.66, 1.73, 36.16], [5.01, 2.59, 34.98], [5.93, 15.58, 34.95], [2.2, 2.59, 35.01], [0.87, 0.0, 35.01], [6.01, 13.82, 33.76], [7.13, 14.8, 32.43], [0.78, 1.64, 32.69], [4.34, 14.55, 32.75], [3.61, 1.72, 32.63], [3.11, 15.52, 31.42], [2.49, 0.55, 30.44], [3.0, 13.6, 30.42], [5.32, 0.7, 29.95], [5.76, 13.67, 30.26]], "relaxed_positions_A": [[3.26, 6.1, 7.34], [4.77, 5.44, 7.95], [2.58, 1.96, 8.03], [6.01, 6.65, 8.28], [0.82, 0.83, 8.45], [4.86, 3.87, 8.81], [2.11, 6.28, 8.77], [3.13, 3.06, 9.26], [3.02, 7.57, 9.69], [2.03, 4.6, 9.64], [6.06, 3.84, 10.28], [0.77, 2.06, 10.45], [3.6, 2.49, 10.97], [4.11, 0.73, 11.1], [6.4, 7.77, 11.65], [5.43, 4.8, 11.67], [1.3, 1.36, 12.05], [6.28, 6.13, 12.56], [5.26, 0.64, 12.57], [3.66, 3.85, 12.86], [2.39, 5.76, 13.05], [1.89, 2.44, 13.37], [3.47, 7.05, 13.83], [5.2, 6.46, 14.02], [4.93, 3.42, 14.74], [1.03, 2.84, 14.93], [2.62, 7.45, 15.39], [2.12, 4.12, 15.71], [6.47, 6.04, 15.9], [0.93, 1.45, 16.18], [3.84, 3.76, 16.2], [4.89, 0.71, 16.72], [4.7, 5.11, 17.07], [3.73, 2.12, 17.12], [2.08, 1.38, 17.65], [6.47, 7.41, 17.8], [5.34, 0.01, 18.35], [4.11, 6.03, 18.51], [2.46, 5.29, 19.03], [1.49, 2.31, 19.08], [1.3, 6.7, 19.44], [2.35, 3.66, 19.96], [5.26, 5.97, 19.97], [5.34, 1.38, 20.26], [4.07, 3.29, 20.45], [1.89, 7.77, 20.77], [5.16, 4.58, 21.23], [1.26, 3.99, 21.42], [0.99, 0.95, 22.13], [2.72, 0.37, 22.33], [4.3, 4.97, 22.79], [3.8, 1.65, 23.11], [2.53, 3.57, 23.3], [6.58, 6.77, 23.59], [5.53, 1.29, 23.58], [4.94, 6.04, 24.07], [0.74, 2.7, 24.34], [3.78, 7.42, 24.49], [2.13, 6.78, 25.07], [2.37, 4.94, 25.29], [5.18, 5.27, 25.75], [6.03, 3.63, 25.84], [4.39, 2.89, 26.49], [1.52, 7.66, 26.49], [3.21, 4.3, 26.81], [4.08, 1.23, 27.22], [1.7, 3.15, 27.1], [5.15, 6.95, 27.32], [0.09, 0.61, 27.73], [3.55, 5.33, 28.31], [1.29, 1.96, 28.45], [3.59, 1.63, 29.03], [7.2, 13.9, 7.34], [3.08, 13.24, 7.95], [6.52, 9.76, 8.03], [4.33, 14.45, 8.28], [4.76, 8.63, 8.45], [3.18, 11.67, 8.81], [6.05, 14.08, 8.77], [7.07, 10.86, 9.26], [6.96, 15.37, 9.69], [5.97, 12.4, 9.64], [4.37, 11.64, 10.28], [4.7, 9.86, 10.45], [1.92, 10.29, 10.97], [2.43, 8.53, 11.1], [4.72, 15.57, 11.65], [3.74, 12.6, 11.67], [5.24, 9.16, 12.05], [4.6, 13.93, 12.56], [3.58, 8.44, 12.57], [1.98, 11.65, 12.86], [6.33, 13.56, 13.05], [5.83, 10.24, 13.37], [7.41, 14.85, 13.83], [3.52, 14.27, 14.02], [3.24, 11.22, 14.74], [4.97, 10.64, 14.93], [6.55, 15.25, 15.39], [6.05, 11.92, 15.71], [4.79, 13.84, 15.9], [4.86, 9.25, 16.18], [2.16, 11.56, 16.2], [3.21, 8.51, 16.72], [3.02, 12.91, 17.07], [2.05, 9.92, 17.12], [6.02, 9.18, 17.65], [4.79, 15.21, 17.8], [3.66, 7.81, 18.35], [2.42, 13.83, 18.51], [6.39, 13.09, 19.03], [5.43, 10.11, 19.08], [5.23, 14.5, 19.44], [6.28, 11.46, 19.96], [3.58, 13.77, 19.97], [3.66, 9.18, 20.26], [2.39, 11.09, 20.45], [5.83, 15.57, 20.77], [3.47, 12.38, 21.23], [5.2, 11.79, 21.42], [4.93, 8.75, 22.13], [6.65, 8.17, 22.33], [2.62, 12.78, 22.79], [2.12, 9.45, 23.11], [6.47, 11.37, 23.3], [4.84, 14.59, 23.59], [3.85, 9.09, 23.6], [3.18, 13.82, 24.14], [4.66, 10.48, 24.43], [7.67, 15.29, 24.54], [5.99, 14.58, 25.04], [6.61, 12.89, 25.3], [3.73, 13.06, 25.69], [3.99, 11.21, 25.94], [2.28, 10.63, 26.43], [5.32, 15.56, 26.44], [6.89, 12.09, 26.93], [2.26, 9.02, 27.59], [5.19, 11.45, 27.35], [3.67, 14.35, 27.5], [4.11, 8.91, 27.12], [2.18, 12.66, 28.52], [5.19, 9.81, 28.36], [6.41, 6.71, 29.21], [0.76, 3.56, 40.67], [2.19, 4.53, 39.86], [3.51, 7.12, 39.74], [4.99, 4.53, 39.79], [6.3, 7.08, 39.69], [3.53, 5.33, 38.57], [4.9, 6.17, 37.34], [3.58, 3.57, 37.39], [2.08, 6.18, 37.36], [0.78, 3.58, 37.34], [6.27, 7.05, 36.17], [1.93, 7.94, 34.89], [6.28, 5.26, 35.02], [4.75, 7.8, 35.04], [3.48, 5.29, 34.98], [0.79, 3.55, 33.77], [2.01, 4.52, 32.47], [3.52, 6.94, 32.51], [4.81, 4.29, 32.75], [6.31, 6.94, 32.65], [3.58, 5.13, 31.28], [5.33, 5.72, 30.45], [3.8, 3.18, 30.42], [2.49, 5.96, 29.81], [0.8, 3.32, 30.47], [3.38, 8.76, 40.67], [4.82, 9.73, 39.86], [6.13, 12.32, 39.74], [2.0, 9.73, 39.79], [3.3, 12.28, 39.69], [6.15, 10.53, 38.57], [1.9, 11.37, 37.34], [6.21, 8.77, 37.39], [4.71, 11.38, 37.36], [3.4, 8.78, 37.34], [3.28, 12.25, 36.17], [4.76, 13.0, 35.06], [3.41, 10.46, 34.98], [1.95, 13.13, 34.9], [6.19, 10.47, 35.01], [3.46, 8.7, 33.76], [5.06, 9.4, 32.72], [6.14, 12.1, 32.67], [2.23, 9.61, 32.45], [3.31, 12.14, 32.66], [6.3, 10.37, 31.4], [1.84, 11.3, 29.97], [6.54, 8.57, 30.18], [4.68, 11.14, 30.58], [3.58, 8.64, 30.28], [6.01, 13.96, 40.67], [7.44, 14.93, 39.86], [0.88, 1.92, 39.74], [4.62, 14.93, 39.79], [3.67, 1.88, 39.69], [0.9, 0.13, 38.57], [2.27, 0.97, 37.34], [3.21, 13.97, 37.39], [5.08, 0.98, 37.36], [6.02, 13.98, 37.34], [3.65, 1.85, 36.17], [5.06, 2.66, 35.02], [5.93, 15.68, 34.97], [2.24, 2.74, 34.96], [0.87, 0.1, 35.02], [6.0, 13.9, 33.8], [7.17, 14.84, 32.5], [0.79, 1.73, 32.68], [4.37, 14.66, 32.79], [3.61, 1.72, 32.66], [3.1, 15.58, 31.42], [2.49, 0.58, 30.44], [3.04, 13.71, 30.42], [5.29, 0.68, 29.96], [5.8, 13.73, 30.34]], "largest_force_eV_per_A": 0.024}, "notes_on_the_results": {"warnings": ["The Fermi level has reached r²SCAN's own conduction band, whose carriers hold it back, so the barriers are less sure. The edges are read just behind the relaxed atoms.", "The joined cell has rearranged, moving an atom of O in CaGa₄O₇ by 2.7 Å, and another search could end elsewhere.", "The crystals have begun to react or mix, and the values include that. These atoms have lost at least half of their shortest bonds to their own crystal, and are bonded to the other: 2 O of CaGa₄O₇ (from Ga to Ti)."]}, "run_times": ["structure search with the learned potential PET-MAD and D3 (219 atoms): 843 s on 16 vCPUs (AMD EPYC).", "r²SCAN+rVV10 potentials and edges of a bulk crystal in our DFT code (24 atoms): 10 s on 16 vCPUs (AMD EPYC).", "HSE06 band edges of a bulk crystal in our DFT code (24 atoms): 11 s on 60 vCPUs (AMD EPYC).", "r²SCAN+rVV10 relaxation of a slab in our DFT code, 5 runs (75 to 219 atoms): 216 to 2,400 s each on 16 vCPUs (AMD EPYC, Intel Xeon).", "r²SCAN+rVV10 single point of a slab in our DFT code, 2 runs (219 atoms): 185 to 256 s each on 60 vCPUs (AMD EPYC, Intel Xeon).", "r²SCAN+rVV10 single point of a slab in our DFT code, 3 runs (75 to 144 atoms): 54 to 173 s each on 16 vCPUs (AMD EPYC)."]}